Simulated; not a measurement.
{"formula": "Ti10GaSb5", "space_group": "I422", "property": "Bader charges", "method": {"name": "r²SCAN, with Bader's analysis of the density", "program": "our DFT code", "known_error": "In our tests on over 100 crystals, our DFT code's and VASP's mean charges of an element differed by 0.01 e in the median, and by about 0.3 e at most, in perchlorates, where our DFT code's match a calculation with all the electrons."}, "notes": ["Sites are numbered by element in the order of the structure's list, and are given only where an element's atoms differ by 0.05 e or more.", "A Bader charge is not an oxidation state: in a salt it's usually smaller, and in an alloy it also counts how the atoms share the space.", "Our own script averages the atoms' charges, and gives any maximum of the density on a bond between two like atoms of a non-metal or metalloid to those atoms.", "Electrons between the atoms, as in an electride, count as an atom's unless the density has a maximum there.", "The values leave out spin–orbit coupling."], "caution": "The crystal's structure or ground state is in some doubt; see the notes after the results.", "values": {"mean_charges_e": {"Ti": 0.96, "Ga": -1.27, "Sb": -1.67}, "charges_of_unlike_sites_e": {"Ti1": 0.86, "Ti2": 0.99, "Sb1": -1.51, "Sb2": -1.72}, "mean_basin_volumes_Å3": {"Ti": 12.8, "Ga": 20.3, "Sb": 28.2}}, "structure": {"cell": {"a": 10.468, "c": 5.283}, "sites": [["Ti", "4c", 0, 0.5, 0], ["Ti", "16k", 0.0756, 0.222, 0.2414], ["Ga", "2a", 0, 0, 0], ["Sb", "2b", 0, 0, 0.5], ["Sb", "8j", 0.1636, 0.6636, 0.25]], "relaxed_in": "r²SCAN", "starting_structure": "a guess, made by putting other elements into another crystal's structure, and relaxing or resizing it with learned potentials"}, "ground_state": {"method": "r²SCAN", "program": "our DFT code", "energy_above_hull_meV_per_atom": 0, "magnetic_order": "ferromagnetic", "kind_of_order_is_decided_in_this_method": false}, "notes_on_the_results": {"notes": ["The remaining notes are on the crystal's structure and ground state.", "The magnetic order is undecided, since the lowest states are too close to rank with confidence. DFT often gives a metal weak moments that the real one lacks, so this one's may not be real."]}, "run_times": {"this_property": ["Our DFT code, r²SCAN single point with Bader charges (16 atoms, 320 k-points, spin-polarised): 61 s on 16 vCPUs (AMD EPYC)."]}}